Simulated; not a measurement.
{"property": "ideal shear strength", "host": "LiNbO3", "host_structure": "LiNbO3-type", "load": "shear on (1 1 -2 0) along [1 -1 0 0]", "series": ["Ideal strengths of LiNbO3-type LiNbO3", "The ideal strength of LiNbO3-type crystals in shear on (1 1 -2 0) along [1 -1 0 0]"], "definition": "The crystal's (1 1 -2 0) planes, whose normal is z, are sheared evenly towards [1 -1 0 0], which is x, with its atoms and the other five stresses relaxed. The ideal strength is the first peak of the true stress against the engineering strain, along a path that keeps the cell's periodicity and the symmetry that the load leaves. It is an upper bound for a crystal with no defects, and real ones usually fail far below it.", "method": "r²SCAN, PBEsol and RPBE each relaxed the crystal and followed its own path, in VASP 6.6.1 (a patched build), in a cell of 10 atoms with 200 k-points and Gaussian smearing of 0.07 eV. All values are from plane waves to 600 eV and the PAW datasets Li_sv_GW, Nb_sv_GW and O_GW_new. Stresses were corrected for the basis's Pulay stress. An optimiser of ours relaxed whatever the load's symmetry leaves free, until what was left should change the stress by about 1% or 0.02 GPa, though a point, even the peak, can be some 6% high where the crystal is about to give way. The highest point was then nudged, within that symmetry, and relaxed again more tightly. A fall of under 2% or 0.03 GPa isn't counted as a peak. The peak is the highest calculated point, so its strain can be off by half a step, and its stress can be about 2% low. HSE06 is a single point at r²SCAN's peak, on 27 k-points. Its stress is the slope of its energy along that path, with r²SCAN's change to the finer mesh added, so it only estimates its own peak. The runs had no spin. r²SCAN's path was tested near its highest stress, and further back if it was unstable there. The test took the phonons by finite displacements (Phonopy), at Γ alone, and long waves in every direction from the elastic constants under that stress. It misses instabilities at other wavevectors, and any that has healed by that strain. Wavevectors are in the conventional cell's reciprocal vectors. Gaps are those on the k-mesh. There is no spin–orbit coupling, zero-point motion or temperature.", "known_errors": "On the cases calculated so far, the main method missed its check against published measurements, most of them taken from abstracts or at second hand: a crystal's lowest limit in shear differed from the stress at an indenter's first pop-in by 38% (1.9 GPa) at the median of 22 crystals, and was the higher in 12, and the order was right in 83% of the pairs whose measurements differ by over 30%. In a sample of cases, a finer k-mesh with less smearing moved most peaks by under 1%, but several metals' by up to 7%. Where a curve pauses, the mesh can also decide whether that pause counts as the first peak, and so change the value severalfold. Single points in a second code, our DFT code, on the same structures gave most peak stresses within 2%, and all over 1 GPa within 6%. Where PBEsol's peak was estimated in the same way as HSE06's, as a test, it missed that functional's own by 1% at the median, but by over 10% in a few cases.", "peak_stress_GPa": {"r2SCAN": 9.11, "PBEsol": 9.0, "RPBE": 4.57, "HSE06": 8.22}, "agreement": "The methods span 4.54 GPa, or 59% of their mean size.", "strain_at_the_peak_percent": {"r2SCAN": 17.5, "PBEsol": 17.5, "RPBE": 14.4}, "how_the_path_ends": {"r2SCAN and PBEsol": "The stress passes through a smooth peak.", "RPBE": "The stress falls steeply or the crystal gives way between the peak and a strain of 14.9%."}, "earlier_instability": "In r²SCAN no tested phonon or long wave is clearly unstable at a strain of 15.8%, where the stress is 98% of its highest.", "peak_stress_over_modulus_under_this_load_r2SCAN": 0.128, "unstrained_crystal": {"space_group": "R3c (161)", "conventional_cell_to_which_the_indices_refer": {"r2SCAN": {"a_ang": 5.136, "c_ang": 13.883, "gamma": 120.0}, "PBEsol": {"a_ang": 5.135, "c_ang": 13.827, "gamma": 120.0}, "RPBE": {"a_ang": 5.25, "c_ang": 14.182, "gamma": 120.0}}, "modulus_under_this_load_from_the_elastic_constants_r2SCAN_GPa": 71, "the_same_from_a_parabola_through_the_path's_first_three_points_r2SCAN_GPa": 72, "structure_r2SCAN": {"cell_ang": [[1.483, -4.628, 2.568], [-2.965, -4.628, 0.0], [1.483, -4.628, -2.568]], "atoms_ang": ["Li 0.000 -3.916 0.000", "Li 0.000 -10.857 0.000", "Nb 0.000 0.002 0.000", "Nb 0.000 -6.940 0.000", "O 0.153 -5.503 -1.571", "O 1.284 -5.503 0.918", "O -1.437 -5.503 0.653", "O -1.330 -7.816 -0.997", "O -0.198 -7.816 1.651", "O 1.529 -7.816 -0.653"]}}, "path_r2SCAN": {"columns": ["strain_percent", "stress_GPa", "energy_meV_per_atom", "volume_change_percent", "strain_along_z_percent", "the_Nb–O_bond_that_stretches_most_ang", "gap_eV"], "rows": ["0.0 | 0.0 | 0.0 | 0.0 | 0.0 | 2.135 | 4.0", "1.4 | 1.0 | 0.5 | 0.0 | 0.0 | 2.158 | 3.99", "3.5 | 2.48 | 2.9 | 0.1 | 0.1 | 2.194 | 3.94", "7.0 | 4.89 | 11.4 | 0.3 | 0.5 | 2.261 | 3.85", "10.5 | 7.01 | 25.3 | 0.8 | 1.1 | 2.342 | 3.76", "14.0 | 8.5 | 43.3 | 1.5 | 1.9 | 2.452 | 3.65", "15.8 | 8.97 | 53.4 | 2.0 | 2.3 | 2.524 | 3.6", "17.5 | 9.11 | 63.7 | 2.7 | 2.8 | 2.615 | 3.56", "19.2 | 8.86 | 73.9 | 3.7 | 3.4 | 2.745 | 3.51", "21.0 | 6.84 | 81.3 | 6.3 | 4.1 | 3.017 | 3.42"]}, "tests_of_stability_r2SCAN": {"columns": ["strain_percent", "lowest_phonon", "stiffness_of_the_softest_long_wave_GPa"], "rows": ["15.8 | 3.32 THz at Γ | 10.9"]}, "path_PBEsol_strain_percent_and_stress_GPa": "0.0 0.0; 1.4 0.95; 3.5 2.38; 7.0 4.7; 10.5 6.78; 14.0 8.31; 17.5 9.0; 19.2 8.87; 21.0 6.08", "path_RPBE_strain_percent_and_stress_GPa": "0.0 0.0; 1.4 0.65; 3.5 1.62; 7.0 3.2; 10.5 4.25; 12.2 4.53; 14.0 4.56; 14.4 4.57; 14.9 4.02", "at_the_highest_stress_r2SCAN": {"space_group": "P1 (1)", "stresses_xx_yy_zz_yz_xz_xy_GPa_tension_positive": [0.01, 0.01, 0.01, -0.01, 9.11, 0.01], "bonds_in_the_cell_with_their_lengths_unstrained_and_here_ang": ["1 Nb–O: 2.13 to 2.62", "1 Nb–O: 2.13 to 2.46", "1 Li–O: 2.24 to 2.56", "1 Li–O: 2.05 to 2.27", "1 Li–O: 2.24 to 2.39", "1 Li–O: 2.05 to 2.17", "1 Nb–O: 1.88 to 1.97", "13 more sets", "2 Nb–O: 2.13 to 2.00", "1 Li–O: 2.24 to 2.07", "1 Li–O: 2.24 to 2.03"], "structure": {"cell_ang": [[1.764, -4.559, 2.641], [-3.089, -4.67, 0.0], [0.865, -4.781, -2.641]], "atoms_ang": ["Li -0.158 -4.009 0.109", "Li -0.236 -10.904 -0.049", "Nb 0.023 0.008 -0.168", "Nb -0.412 -7.028 -0.123", "O -0.284 -5.643 -1.566", "O 1.398 -5.507 0.994", "O -1.504 -5.479 0.674", "O -1.757 -7.937 -0.922", "O -0.222 -7.726 1.706", "O 1.111 -8.008 -0.655"]}}, "gaps_there_on_HSE06's_mesh_eV": {"HSE06": 4.6, "r2SCAN": 3.56}, "run_times": ["r²SCAN relaxation of the crystal, in VASP (10 atoms): 653 s on 32 vCPUs (AMD EPYC).", "r²SCAN relaxations along the path, in VASP, 4 runs (10 atoms): 678 to 1,569 s each on 32 vCPUs (AMD EPYC).", "HSE06 single point at the peak, in VASP (10 atoms): 752 s on 32 vCPUs (AMD EPYC).", "r²SCAN single point at the peak, in VASP (10 atoms): 41 s on 32 vCPUs (AMD EPYC).", "r²SCAN phonons and stiffness of the unstrained crystal, in VASP (20 atoms): 1,820 s on 32 vCPUs (AMD EPYC).", "r²SCAN phonons and stiffness of the strained crystal, in VASP (10 atoms): 4,226 s on 32 vCPUs (Intel Xeon).", "PBEsol relaxation of the crystal, in VASP (10 atoms): 86 s on 32 vCPUs (AMD EPYC).", "PBEsol relaxations along the path, in VASP, 2 runs (10 atoms): 326 to 1,722 s each on 32 vCPUs (AMD EPYC).", "RPBE relaxation of the crystal, in VASP (10 atoms): 157 s on 32 vCPUs (Intel Xeon).", "RPBE relaxations along the path, in VASP, 3 runs (10 atoms): 480 to 1,650 s each on 32 vCPUs (AMD EPYC, Intel Xeon)."]}